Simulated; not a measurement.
{"series": "A film of polar (Pca2₁) Hf₀.₅Zr₀.₅O₂ (001), 8 cation planes thick, at the polar bulk's lattice, between two like electrodes, polarised upwards, with one O vacancy between cation planes 4 and 5, on a site that is threefold in the bulk", "what_changes": "both electrodes", "about": "These values are gathered from the members' own records, and the series may have further members that aren't given here. A pair of members is compared in the methods that have both. The methods disagree on it if two put it in opposite orders, each by more than any stated margin, and it's otherwise too close to tell if one is within that margin. Signs are counted likewise. A percentage is null where the mean size is within the margin. Agreement between methods doesn't show that they're right.", "quantities": [{"quantity": "the energy to make the defect, in eV, against half of O₂", "methods_and_checks": ["Each is a shorted, periodic stack at 0 K, relaxed in r²SCAN+rVV10 in VASP from one domain, with interfaces that the learned potential PET-MAD proposed. The other methods are single points on that structure. The electrodes are strained onto the film, by amounts and in cells that can differ between members. An alloy is one ordered arrangement. A stack with an electrode of pure Fe, Co or Ni has collinear spin, and any other has no spin, even if it's magnetic. A defect can trade electrons with the electrodes, and a charged one is then a sheet of charge, which can cost more than a dilute one would. These energies have no measured values to be checked against. Faces of nearly the same energy can have very different barriers, and the search can miss a lower one. Between HfO₂, Hf₀.₅Zr₀.₅O₂ and ZrO₂ on one electrode, beyond the usual shift between those films, 30% of the barriers differed by over 0.25 eV (14% of their mean), and the worst by 2.5 eV, which can reverse the change on switching. So such a difference may come from the face that was found, and not from the film or electrode."], "members": [{"member": "Mo(110)", "note": "There is one in 79 Å², and the emptied site is 8.2 Å above the bottom cation plane. Its cell has 79 Å², with an electrode strained by up to 3%.", "r²SCAN+rVV10": 6.8, "PBEsol": 6.29, "LDA": 6.74, "RPBE": 5.82}, {"member": "Ti-ended TiN(111)", "note": "There is one in 79 Å², and the emptied site is 8.3 Å above the bottom cation plane. Its cell has 79 Å², with an electrode strained by up to 1%.", "r²SCAN+rVV10": 6.9, "PBEsol": 6.37, "LDA": 6.88, "RPBE": 5.81}], "agreement": {"margin": 0.05, "all methods": {"on_each_member's_sign": {"agree": 2, "disagree": 0}, "on_each_pair's_order": {"agree": 0, "disagree": 0, "too_close_to_tell": 1}}, "PBEsol against r²SCAN+rVV10": {"on_each_member's_sign": {"agree": 2, "disagree": 0}, "on_each_pair's_order": {"agree": 1, "disagree": 0}, "mean_difference": -0.52, "mean_absolute_difference_as_percent_of_the_mean_size": 7.6, "mean_absolute_difference_in_changes_between_members_as_percent_of_their_mean_size": 20.0}, "LDA against r²SCAN+rVV10": {"on_each_member's_sign": {"agree": 2, "disagree": 0}, "on_each_pair's_order": {"agree": 1, "disagree": 0}, "mean_difference": -0.04, "mean_absolute_difference_as_percent_of_the_mean_size": 0.6, "mean_absolute_difference_in_changes_between_members_as_percent_of_their_mean_size": 40.0}, "RPBE against r²SCAN+rVV10": {"on_each_member's_sign": {"agree": 2, "disagree": 0}, "on_each_pair's_order": {"agree": 0, "disagree": 0, "too_close_to_tell": 1}, "mean_difference": -1.04, "mean_absolute_difference_as_percent_of_the_mean_size": 15.1, "mean_absolute_difference_in_changes_between_members_as_percent_of_their_mean_size": 110.0}}}]}